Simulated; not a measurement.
{"formula": "CaRh2Ga", "space_group": "P6_3/mmc", "property": "orbital make-up of the electronic states", "method": {"name": "r²SCAN, with Löwdin's projections of the states", "program": "our DFT code", "known_error": "In our tests on 61 crystals, our DFT code and VASP agreed within 0.05 eV on a centre and 1 point on a share nine times in ten, but another choice of orbitals often changes a share by 10 to 60% of itself, and typically moves a centre by 0.1 eV, or by 0.3 for an early metal's d and 0.7 for a metal's p."}, "notes": ["Our DFT code projects the states on free atoms' orbitals, made orthogonal by Löwdin's method, and our own script averages over energy, so counts and shares are approximate.", "A shell's centre is the mean energy of the middle 80% of its filled states, over all its element's atoms, and its marks are the means around their 10% and 90% points. Its count includes its share of the bonds, so a formally empty shell has one too.", "Energies are from the Fermi level, and states are counted down to −12 eV, or −17 for Ga 4s and Ga 4p. A shell may have gaps between its marks, so its centre is a mean and needn't be a level. Weight in a distant band can pull a mark far out, and the centre too.", "Densities of states are of both spins, and are converged to about 5%, except beside narrow peaks and in dips. Those at the Fermi level are averaged over about 0.1 eV, so beside a steep edge they take in its tail.", "The rest of the states lies in shells that aren't named, such as most elements' outer s, or in no orbital, as between the atoms. Most metals' empty p shells aren't projected on, so their neighbours' counts and shares take in part of that weight.", "The empty d shell of Ca is projected on for the shares, and not for the counts.", "The d shell of Ca is wide enough to take in part of the neighbours' states, so its weight at the Fermi level can be too high."], "structure": {"cell": {"a": 5.533, "c": 15.703}, "sites": [["Ca", "2c", "1/3", "2/3", 0.25], ["Ca", "4f", "1/3", "2/3", 0.0414], ["Rh", "12k", 0.1674, 0.3348, 0.6277], ["Ga", "2a", 0, 0, 0], ["Ga", "2b", 0, 0, 0.25], ["Ga", "2d", "1/3", "2/3", 0.75]], "relaxed_in": "r²SCAN", "starting_structure": "a guess, made by putting other elements into another crystal's structure, and relaxing or resizing it with learned potentials"}, "values": {"filled_shells": {"Rh 4d": {"electrons_per_atom": 8.5, "centre_eV": -2.1, "lower_mark_eV": -3.9, "upper_mark_eV": -0.6}, "Ga 4s": {"electrons_per_atom": 1.2, "centre_eV": -6.85, "lower_mark_eV": -8.4, "upper_mark_eV": -2.2}, "Ga 4p": {"electrons_per_atom": 2.2, "centre_eV": -3.17, "lower_mark_eV": -5.3, "upper_mark_eV": -0.9}}, "states_at_the_fermi_level_per_eV_per_atom": 0.46, "mean_states_per_eV_per_atom_in_ranges_from_the_fermi_level": {"−1.5 to 0 eV": 1.13, "−0.3 to 0 eV": 0.5, "0 to 0.3 eV": 0.47, "0 to 1.5 eV": 0.4}, "shares_at_the_fermi_level_percent": {"Rh 4d": 61, "Ga 4p": 15, "Ca 3d": 10, "Ga 4s": 3, "the rest": 11}, "states_at_the_fermi_level_per_eV_per_atom_of_its_element": {"Ca 3d": 0.18, "Rh 4d": 0.56, "Ga 4s": 0.059, "Ga 4p": 0.28}}, "ground_state": {"method": "r²SCAN", "program": "our DFT code", "energy_above_hull_meV_per_atom": 0, "magnetic_order": "none"}, "notes_on_the_results": {"notes": ["Within 1.5 eV of the Fermi level the density of states, per eV and atom and averaged over about 0.1 eV, is highest (1.65) at −0.75 eV. Within 1.5 eV of the Fermi level it is lowest (0.23) at +1.40 eV."]}, "run_times": {"this_property": ["Our DFT code, r²SCAN single point with density of states, 2 runs (24 atoms, 192 k-points, 980-point k-mesh for the density of states): 42 to 69 s each on 16 vCPUs.", "Of these, the runs added for the analysis of the shells (methods run: r²SCAN) used 18 vCPU-minutes.", "Of these, the runs added for the analysis of the Fermi level (methods run: r²SCAN) used 11 vCPU-minutes.", "A calculation may also rest on runs that weren't added for it."]}}